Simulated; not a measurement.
{"property": "migration barrier, by several methods", "host": "AlAs", "host_structure": "zinc-blende", "defect": "interstitial Zn", "charge": 0, "unpaired_electrons": 0, "definition": "The highest point of the lowest path that was found on which the guest can travel without end in at least one direction, counted from the defect's lowest form (a form is a relaxed local minimum), at a fixed charge and spin. As for diffusion in equilibrium, the path needn't pass through that form, though a guest that starts there has to get out of it first. The guest may take a host atom's site while that atom stays beside it (within 3.3 Å for the lowest form, unless the path has a lower one, and about 4.7 Å on the way, or 0.3 Å more in the larger cell). It leaves out the energy to form the defect, and any trapping at others. That path is r²SCAN's, for travel in all three dimensions, to within about 0.05 eV. A rough first look in r²SCAN tried the charges +2 and 0. This one was taken as the lowest of those over part of the gap. It needn't be the stable one at a given Fermi level.", "in_every_method": "The structures are r²SCAN's, in fixed supercells on the host's r²SCAN lattice, and the other methods' values are at those. A method shares the doubts of those that it builds on. There is no zero-point, thermal or spin–orbit term, and the two functionals have no added dispersion term. The values are for supercells with no spin polarisation, and a state with opposite moments on two parts of the defect can be lower.", "check_against_measurements": "The measured barriers were of guests and vacancies, mostly in silicon, all under 2.1 eV, and none of a halogen. RPA+ and CCSD(T) came no nearer than r²SCAN. The search can miss a lower form or path, which no later method would mend, and a measured barrier can include trapping or be along a harder direction.", "methods": [{"method": "r²SCAN", "program": "dft", "how": "Plane-wave PAW DFT, on the host's r²SCAN lattice, with the supercell fixed and all atoms free. Forms were relaxed from many starts and joined by climbing-image elastic bands, in r²SCAN at 420 eV, in 64 sites with 2×2×2 k-points. The search then went on from its low forms and hops in 216 sites with one mean-value k-point. In all it took 133 relaxations and 81 bands in r²SCAN. r²SCAN's barrier is from single points on the deciding structures, at 520 eV with 2×2×2 k-points. Those runs were made earlier, and aren't among the times below.", "known_error": "It missed 20 measured barriers in covalent semiconductors by 0.11 eV on average (at worst 0.75 too low).", "barrier_eV": 1.04}, {"method": "HSE06", "program": "dft", "how": "r²SCAN's value, plus the change from r²SCAN to HSE06 in self-consistent single points, in 64 sites at 520 eV with 2×2×2 k-points.", "known_error": "It missed 20 measured barriers in covalent semiconductors by 0.14 eV on average (at worst 0.76 too low).", "doubts": ["Some of these results are doubtful; see the notes after them."], "barrier_eV": 1.09, "notes_on_the_results": {"doubts": ["In earlier runs, with structures that HSE06 relaxed itself, its barrier was 0.97 eV, so r²SCAN's may not suit this or the later methods."]}}, {"method": "RPA+ on r²SCAN's orbitals", "program": "dft", "how": "r²SCAN's value, plus the change from r²SCAN to exact exchange with random-phase correlation and a local short-range correction, evaluated once on r²SCAN's orbitals. That is for the whole cell of 64 sites at 500 eV, without the cores' correlation, at the one k-point (½, ½, 0).", "known_error": "It missed 19 measured barriers in covalent semiconductors by 0.11 eV on average (at worst 0.78 too low). Another k-point moved its change by up to 0.24 eV in a test with a small gap, and by 0.03 or less in four others.", "barrier_eV": 1.04, "each_run_with_its_scf": ["17.8 minutes on 32 vCPUs, with 19 GiB", "17.3 minutes on 32 vCPUs, with 19 GiB"]}, {"method": "RPA+ on HSE06's orbitals", "program": "dft", "how": "HSE06's value, plus the change from HSE06 to exact exchange with random-phase correlation and a local short-range correction, evaluated once on HSE06's orbitals. That is for the whole cell of 64 sites at 500 eV, without the cores' correlation, at the one k-point (½, ½, 0).", "known_error": "It missed 20 measured barriers in covalent semiconductors by 0.11 eV on average (at worst 0.77 too low). Other k-points moved its change by up to 0.05 eV in five hops in Si and Ge.", "barrier_eV": 1.04, "each_run_with_its_scf": ["21.5 minutes on 32 vCPUs, with 25 GiB", "20.6 minutes on 32 vCPUs, with 25 GiB"]}, {"method": "CCSD(T) embedded in RPA+", "program": "dft", "how": "The value in RPA+ on HSE06's orbitals, plus the change when coupled cluster with singles, doubles and perturbative triples replaces it for 66 electrons on and around 1 Zn, 4 Al and 3 As, in the same cell and at the same k-point. It keeps about 8 to 11 virtual natural orbitals for each occupied one, with an MP2 correction for more. The rest of the crystal stays in RPA+.", "known_error": "It missed 20 measured barriers in covalent semiconductors by 0.11 eV on average (at worst 0.73 too low). A larger region or more virtual orbitals moved it by up to 0.03 eV in five simple closed-shell hops.", "doubts": ["Some of these results are doubtful; see the notes after them."], "barrier_eV": 0.98, "each_run_with_its_scf_and_rpa": ["61.7 minutes on 60 vCPUs, with 55 GiB", "65.7 minutes on 60 vCPUs, with 54 GiB"], "notes_on_the_results": {"doubts": ["The region's orbitals weren't clearly set apart from the rest in both structures, so the two regions may not be alike."]}}], "warnings_in_those_runs": {"correlation_precision": "With these settings, the correlated method runs partly below double precision."}, "structures": {"about": "r²SCAN's places in the smaller cell, in Å, of the atoms near the change, at the minimum and then at the saddle, where like atoms are paired by nearness. The saddle needn't lie beside the minimum, so the arrows needn't show a single hop, and an atom's periodic image may be nearer to the guest than the place that is shown. A star marks CCSD(T)'s region.", "unit_cell_ang": [[5.678, 0.0, 0.0], [0.0, 5.678, 0.0], [0.0, 0.0, 5.678]], "supercell_ang": [[0.0, -11.356, 0.0], [-11.356, 0.0, 0.0], [0.0, 0.0, -11.356]], "atoms": ["Zn* 0.00 0.00 0.00 → 0.95 -0.93 -0.94", "Al* 1.46 1.49 -1.45 → 1.43 1.49 -1.42", "Al* -1.48 -1.45 -1.47 → -1.47 -1.41 -1.43", "Al* 1.47 -1.44 1.48 → 1.43 -1.41 1.48", "As* 0.00 -2.86 0.00 → -0.09 -2.99 0.10", "As* -0.01 0.02 -2.89 → -0.09 0.11 -3.01", "As* 2.89 0.03 0.01 → 3.01 0.11 0.10", "Al* -1.46 1.49 1.46 → -1.40 1.42 1.40", "As -2.89 0.02 0.00 → -2.85 0.02 0.00", "As 0.00 0.02 2.90 → 0.00 0.02 2.85", "As 0.00 2.92 0.00 → 0.00 2.87 0.00", "As 2.83 -2.81 -2.83 → 2.76 -2.74 -2.76"]}, "run_times": ["r²SCAN single point, in the DFT code, 2 runs (65 atoms): 26 to 28 s each on 16 vCPUs (AMD EPYC).", "HSE06 single point, in the DFT code, 2 runs (65 atoms): 126 to 143 s each on 16 vCPUs (AMD EPYC).", "RPA+ single point on r²SCAN's orbitals, in the DFT code, 2 runs (65 atoms): 1,038 to 1,067 s each on 32 vCPUs (AMD EPYC).", "RPA+ single point on HSE06's orbitals, in the DFT code, 2 runs (65 atoms): 1,234 to 1,294 s each on 32 vCPUs (AMD EPYC).", "CCSD(T) within RPA+ single point on HSE06's orbitals, in the DFT code, with no result, 2 runs (65 atoms): 1,992 to 2,082 s each on 32 vCPUs (AMD EPYC).", "CCSD(T) within RPA+ single point on HSE06's orbitals, in the DFT code, 2 runs (65 atoms): 3,704 to 3,941 s each on 60 vCPUs (Intel Xeon)."]}